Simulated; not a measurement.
{"subject": "Diffusion of Al in place of Ni, with one Ni vacancy, along the (011) twin boundary of NiSi (MnP type)", "series": ["Vacancies, alone or with a guest, diffusing along the (011) twin boundary of NiSi (MnP type), in which the moving element changes", "Diffusion of Al in place of Ni, with one Ni vacancy, along grain boundaries of NiSi (MnP type), in which the boundary changes"], "method": "Plane-wave PAW r²SCAN in our DFT code, at a cutoff of 480 eV, with no spin–orbit coupling, zero-point energy, tunnelling or entropy. The periodic cell has 160 sites and one defect, 8.3 Å from its images. Its size is fixed, as are the atoms at its second boundary, 14.4 Å away. The perfect crystal's cell has 96 sites, and meshes that are about as dense. A learned potential proposed the defect's forms and the hops between them, some of several atoms at once, within about 4.5 Å of the boundary. An optimiser of ours then relaxed on r²SCAN's forces the forms that might be lowest, and the forms and saddles of the lowest routes, aiming at 0.03 eV/Å, on 6 k-points and with a Gaussian smearing of 0.25 eV. Those runs had no spin. It passed by those of the host's hops that the potential, corrected by the case's DFT results, put about 0.3 eV or more under their route's top. Hops in which atoms pass from site to site in a ring round the cell, or that take an antisite about half its width from the rest of the defect, were left out. Each relaxed hop was traced from end to end, in steps that move no atom by more than about 1 Å, so a short one may have no points but its ends and its top. No frequencies were calculated. Each energy is a single point on 31 k-points, with a search for lower electronic states, extrapolated from a smearing of 0.15 eV. There the program solves a few k-points and interpolates to the rest, and the search's trials take a coarser mesh. The other methods are such single points on r²SCAN's deciding structures, on 31 k-points, scaled to their own volume of NiSi: PBEsol (360 eV, lengths × 0.9978) and RPBE (360 eV, lengths × 1.0162). Lengths, charges and moments are r²SCAN's. A route is a chain of hops that carries Al on without end, at least partly along the named direction, and its migration barrier is its highest point over that defect's lowest form. A guest and its vacancy or extra atom travel together, within about half the cell's width, so routes on which they part are left out. Of the host's atoms only Ni was sent from site to site, so forms and routes with antisites weren't sought, though any that turned up count. They could raise or lower the barrier. Each migration barrier counts from the lowest state in its own cell, so where the boundary binds the mover it can have a higher one than the crystal and still carry more.", "known_errors": "In random cases without a gap, a second search, twice as hard and on another potential, changed the easiest direction's value by 0.03 eV on average (2% of the mean value), and by over 0.1 eV in 4 of 32, and the other direction's by 0.02 eV on average (1% of the mean value), and by over 0.1 eV in 3 of 32. In tests, mostly of metals' grain boundaries, a new search in a cell of about twice the area changed the easiest direction's value by 0.15 eV on average (8% of the mean value), and by over 0.1 eV in 7 of 12, and the other direction's by 0.13 eV on average (6% of the mean value), and by over 0.1 eV in 3 of 11. One ordered boundary or interface at 0 K isn't a real one, which is more disordered and has many routes. ", "lab_check": "Too few measurements could be compared to pass or fail our migration barriers in conducting compounds. The mean error of r²SCAN was 1.56 eV for 3 loosely measured activation energies of guests in films of TiN (205% of their size, with all of ours too high). Such measurements disagree widely, and a film may have open gaps between its grains.", "clean_boundary": {"method": "r²SCAN", "crystal": "MnP type", "disorientation_deg": 62.13, "energy_J_m2": 0.279, "excess_volume_A": 0.04, "work_of_separation_J_m2": 3.16, "roomiest_hole_radius_A": 1.95, "roomiest_hole_radius_in_the_bulk_A": 1.93, "repeat_in_coincidence_cells": 1, "found_by": "A search of 854 trials on interatomic potentials, ranked by the learned PET-MAD, varied the grains' slide, the boundary's number of atoms and its repeat, at the crystal's composition. r²SCAN relaxed the lowest candidates, and this is the lowest of those that ended soundly, or the simplest that ties with it."}, "doubts": ["Some of these results are doubtful; see the notes after them."], "in_the_perfect_crystal": [{"defect": "Al in place of Ni, with one Ni vacancy", "searched": {"PET-MAD": {"starts": 44, "forms": 49, "paths": 209}, "r²SCAN": {"forms": 9, "paths": 7}}, "forms": [{"form": "A", "Al": {"neighbours_A": {"Si": [2.43, 2.49, 2.5, 2.54, 2.54, 2.58], "Ni": [2.53, 2.6, 2.62, 2.7]}, "next_atom_beyond_those_A": 3.22, "Voronoi_volume_A3": 13.1, "from_the_nearest_Ni_site_A": 0.07, "Bader_charge_e": 2.1}, "emptiest_Ni_site_before_it_was_emptied": {"neighbours_A": {"Si": [2.26, 2.31, 2.31, 2.36, 2.39, 2.39], "Ni": [2.64, 2.64, 2.69, 2.69]}, "next_atom_beyond_those_A": 3.34, "Voronoi_volume_A3": 11.5}, "nearest_atom_to_that_site_now_A": 2.01, "Al_to_that_A": 3.84, "over_the_lowest_form_eV": {"r²SCAN": 0.0}}, {"form": "B", "Al": {"neighbours_A": {"Si": [2.43, 2.49, 2.51, 2.54, 2.6, 2.6], "Ni": [2.57, 2.58, 2.59, 2.73]}, "next_atom_beyond_those_A": 3.13, "Voronoi_volume_A3": 13.3, "from_the_nearest_Ni_site_A": 0.12, "Bader_charge_e": 2.08}, "emptiest_Ni_site_before_it_was_emptied": {"neighbours_A": {"Si": [2.26, 2.31, 2.31, 2.36, 2.39, 2.39], "Ni": [2.64, 2.64, 2.69, 2.69]}, "next_atom_beyond_those_A": 3.34, "Voronoi_volume_A3": 11.5}, "nearest_atom_to_that_site_now_A": 1.85, "Al_to_that_A": 4.14, "over_the_lowest_form_eV": {"r²SCAN": 0.08}}, {"form": "C", "Al": {"neighbours_A": {"Si": [2.45, 2.49, 2.49, 2.51, 2.51, 2.55], "Ni": [2.55, 2.55, 2.63]}, "next_atom_beyond_those_A": 3.29, "Voronoi_volume_A3": 13.6, "from_the_nearest_Ni_site_A": 0.09, "Bader_charge_e": 2.08}, "emptiest_Ni_site_before_it_was_emptied": {"neighbours_A": {"Si": [2.26, 2.31, 2.31, 2.36, 2.39, 2.39], "Ni": [2.64, 2.64, 2.69, 2.69]}, "next_atom_beyond_those_A": 3.34, "Voronoi_volume_A3": 11.5}, "nearest_atom_to_that_site_now_A": 2.2, "Al_to_that_A": 2.64, "over_the_lowest_form_eV": {"r²SCAN": 0.25}}, {"form": "D", "Al": {"neighbours_A": {"Ni": [2.31, 2.49, 2.57, 2.65], "Si": [2.42, 2.45, 2.5, 2.53, 2.54, 2.73]}, "next_atom_beyond_those_A": 3.22, "Voronoi_volume_A3": 12.7, "from_the_nearest_Ni_site_A": 0.18, "Bader_charge_e": 2.16}, "emptiest_Ni_site_before_it_was_emptied": {"neighbours_A": {"Si": [2.26, 2.31, 2.31, 2.36, 2.39, 2.39], "Ni": [2.64, 2.64, 2.69, 2.69]}, "next_atom_beyond_those_A": 3.34, "Voronoi_volume_A3": 11.5}, "nearest_atom_to_that_site_now_A": 2.11, "Al_to_that_A": 3.51, "host_atoms_well_off_their_sites": 1, "over_the_lowest_form_eV": {"r²SCAN": 1.74}}], "main_hops": [{"hop": 1, "between_forms": ["C", "C"], "atoms_that_move_A": [["Al", 2.59]], "Al_at_the_top": {"neighbours_A": {"Si": [2.33, 2.33, 2.63, 2.65], "Ni": [2.57, 2.58]}, "next_atom_beyond_those_A": 3.0, "Voronoi_volume_A3": 15.4, "Bader_charge_e": 1.94}, "top_over_its_two_ends_eV": {"r²SCAN": [1.13, 1.13]}, "top_over_the_lowest_form_eV": {"r²SCAN": 1.38}}, {"hop": 2, "between_forms": ["D", "C"], "atoms_that_move_A": [["Ni", 2.12]], "Ni_at_the_top": {"neighbours_A": {"Si": [2.17, 2.2, 2.23], "Al": [2.39]}, "next_atom_beyond_those_A": 2.72, "Voronoi_volume_A3": 14.0, "Bader_charge_e": -0.69}, "top_over_its_two_ends_eV": {"r²SCAN": [0.49, 1.98]}, "top_over_the_lowest_form_eV": {"r²SCAN": 2.23}}], "lowest_route_in_any_direction": {"hops_in_a_repeat": 16, "repeat_A": 3.34, "highest_hop": 2, "migration_barrier_eV": {"r²SCAN": 2.23, "PBEsol": 2.17, "RPBE": 1.96}}}], "at_the_boundary": [{"defect": "Al in place of Ni, with one Ni vacancy", "searched": {"PET-MAD": {"starts": 83, "forms": 205, "paths": 475}, "r²SCAN": {"forms": 14, "paths": 13, "further_tops_looked_at": 3}}, "forms": [{"form": "A", "Al": {"height_A": 0.0, "neighbours_A": {"Si": [2.49, 2.49, 2.53, 2.53, 2.68, 2.68], "Ni": [2.55, 2.56, 2.56, 2.87, 2.88]}, "next_atom_beyond_those_A": 3.37, "Voronoi_volume_A3": 13.6, "from_the_nearest_Ni_site_A": 0.0, "Bader_charge_e": 2.1}, "emptiest_Ni_site_before_it_was_emptied": {"height_A": 0.0, "neighbours_A": {"Si": [2.24, 2.24, 2.31, 2.31, 2.36, 2.36], "Ni": [2.6, 2.64, 2.64]}, "next_atom_beyond_those_A": 3.07, "Voronoi_volume_A3": 11.2}, "nearest_atom_to_that_site_now_A": 2.07, "Al_to_that_A": 3.9, "over_the_lowest_form_eV": {"r²SCAN": 0.0}}, {"form": "B", "Al": {"height_A": 0.05, "neighbours_A": {"Si": [2.48, 2.49, 2.58, 2.62, 2.65, 2.72], "Ni": [2.55, 2.57, 2.59, 2.83, 2.93]}, "next_atom_beyond_those_A": 3.36, "Voronoi_volume_A3": 13.8, "from_the_nearest_Ni_site_A": 0.06, "Bader_charge_e": 2.03}, "emptiest_Ni_site_before_it_was_emptied": {"height_A": 0.0, "neighbours_A": {"Si": [2.32, 2.32, 2.34, 2.34, 2.52, 2.52], "Ni": [2.6, 2.64, 2.64, 2.91, 2.91]}, "next_atom_beyond_those_A": 3.45, "Voronoi_volume_A3": 12.0}, "nearest_atom_to_that_site_now_A": 2.02, "Al_to_that_A": 4.1, "over_the_lowest_form_eV": {"r²SCAN": 0.1}}, {"form": "C", "Al": {"height_A": 0.0, "neighbours_A": {"Si": [2.48, 2.48, 2.5, 2.5, 2.68, 2.68], "Ni": [2.6, 2.6, 2.81, 2.81]}, "next_atom_beyond_those_A": 3.46, "Voronoi_volume_A3": 14.3, "from_the_nearest_Ni_site_A": 0.11, "Bader_charge_e": 2.05}, "emptiest_Ni_site_before_it_was_emptied": {"height_A": 0.0, "neighbours_A": {"Si": [2.24, 2.24, 2.31, 2.31, 2.36, 2.36], "Ni": [2.6, 2.64, 2.64]}, "next_atom_beyond_those_A": 3.07, "Voronoi_volume_A3": 11.2}, "nearest_atom_to_that_site_now_A": 2.03, "Al_to_that_A": 2.49, "over_the_lowest_form_eV": {"r²SCAN": 0.16}}, {"form": "D", "Al": {"height_A": 1.05, "neighbours_A": {"Ni": [2.29, 2.37, 2.4, 2.63], "Si": [2.51, 2.68, 2.8]}, "next_atom_beyond_those_A": 2.93, "Voronoi_volume_A3": 14.4, "from_the_nearest_Ni_site_A": 2.15, "Bader_charge_e": 2.02}, "antisites": ["Al on Si, 2.3 Å from the empty site", "Si on Ni, 2.6 Å from the empty site"], "element_of_the_empty_site": "Ni", "emptiest_Ni_site_before_it_was_emptied": {"height_A": 0.0, "neighbours_A": {"Si": [2.32, 2.32, 2.34, 2.34, 2.52, 2.52], "Ni": [2.6, 2.64, 2.64, 2.91, 2.91]}, "next_atom_beyond_those_A": 3.45, "Voronoi_volume_A3": 12.0}, "nearest_atom_to_that_site_now_A": 0.35, "Al_to_that_A": 2.52, "host_atoms_well_off_their_sites": 1, "over_the_lowest_form_eV": {"r²SCAN": 0.48}}, {"form": "E", "Al": {"height_A": 0.95, "neighbours_A": {"Ni": [2.34, 2.34, 2.68, 2.7], "Si": [2.55, 2.75, 2.77, 2.8, 2.82]}, "next_atom_beyond_those_A": 3.05, "Voronoi_volume_A3": 15.1, "from_the_nearest_Ni_site_A": 1.78, "Bader_charge_e": 1.91}, "antisites": ["Al on Si, 2.3 Å from the empty site", "Si on Ni, 4.1 Å from the empty site"], "element_of_the_empty_site": "Ni", "emptiest_Ni_site_before_it_was_emptied": {"height_A": 0.0, "neighbours_A": {"Si": [2.32, 2.32, 2.34, 2.34, 2.52, 2.52], "Ni": [2.6, 2.64, 2.64, 2.91, 2.91]}, "next_atom_beyond_those_A": 3.45, "Voronoi_volume_A3": 12.0}, "nearest_atom_to_that_site_now_A": 0.22, "Al_to_that_A": 2.86, "host_atoms_well_off_their_sites": 1, "over_the_lowest_form_eV": {"r²SCAN": 0.52}}, {"form": "F", "Al": {"height_A": 0.0, "neighbours_A": {"Si": [2.41, 2.41, 2.42, 2.42, 2.58, 2.58], "Ni": [2.64, 2.64, 2.97, 2.97]}, "next_atom_beyond_those_A": 3.63, "Voronoi_volume_A3": 14.2, "from_the_nearest_Ni_site_A": 0.22, "Bader_charge_e": 2.08}, "emptiest_Ni_site_before_it_was_emptied": {"height_A": 0.0, "neighbours_A": {"Si": [2.32, 2.32, 2.34, 2.34, 2.52, 2.52], "Ni": [2.6, 2.64, 2.64, 2.91, 2.91]}, "next_atom_beyond_those_A": 3.45, "Voronoi_volume_A3": 12.0}, "nearest_atom_to_that_site_now_A": 2.25, "Al_to_that_A": 2.38, "over_the_lowest_form_eV": {"r²SCAN": 0.88}}, {"form": "G", "Al": {"height_A": 0.85, "neighbours_A": {"Ni": [2.51, 2.59, 2.64, 2.93, 3.11], "Si": [2.7, 2.73, 2.82, 2.88, 2.97, 3.1, 3.2, 3.23]}, "next_atom_beyond_those_A": 3.65, "Voronoi_volume_A3": 16.7, "from_the_nearest_Ni_site_A": 1.66, "Bader_charge_e": 1.62}, "antisites": ["Si on Ni, 2.6 Å from the empty site"], "atoms_between_sites": ["Al", "Ni"], "element_of_the_empty_site": "Ni", "emptiest_Ni_site_before_it_was_emptied": {"height_A": 0.0, "neighbours_A": {"Si": [2.32, 2.32, 2.34, 2.34, 2.52, 2.52], "Ni": [2.6, 2.64, 2.64, 2.91, 2.91]}, "next_atom_beyond_those_A": 3.45, "Voronoi_volume_A3": 12.0}, "nearest_atom_to_that_site_now_A": 0.4, "Al_to_that_A": 2.84, "host_atoms_well_off_their_sites": 2, "over_the_lowest_form_eV": {"r²SCAN": 1.75}}], "main_hops": [{"hop": 1, "between_forms": ["D", "F"], "atoms_that_move_A": [["Si", 2.34], ["Al", 2.06]], "Al_at_the_top": {"height_A": 0.11, "neighbours_A": {"Si": [2.42, 2.43, 2.46, 2.51, 2.55, 2.71], "Ni": [2.5, 2.79, 2.97]}, "next_atom_beyond_those_A": 3.14, "Voronoi_volume_A3": 14.4, "Bader_charge_e": 2.02}, "top_over_its_two_ends_eV": {"r²SCAN": [1.34, 0.94]}, "top_over_the_lowest_form_eV": {"r²SCAN": 1.82}}, {"hop": 2, "between_forms": ["one that isn't listed", "B"], "atoms_that_move_A": [["Ni", 2.65]], "Ni_at_the_top": {"height_A": 0.41, "neighbours_A": {"Si": [2.13, 2.22, 2.25, 2.44], "Ni": [2.46, 2.67]}, "next_atom_beyond_those_A": 2.95, "Voronoi_volume_A3": 13.7, "Bader_charge_e": -0.42}, "top_over_the_lowest_form_eV": {"r²SCAN": 2.12}}, {"hop": 3, "between_forms": ["one that isn't listed", "one that isn't listed"], "atoms_that_move_A": [["Ni", 2.17]], "Ni_at_the_top": {"height_A": 1.07, "neighbours_A": {"Si": [2.16, 2.2, 2.22, 2.61], "Al": [2.34], "Ni": [2.56]}, "next_atom_beyond_those_A": 2.76, "Voronoi_volume_A3": 12.6, "Bader_charge_e": -0.96}, "top_over_the_lowest_form_eV": {"r²SCAN": 2.14}}, {"hop": 4, "between_forms": ["E", "G"], "atoms_that_move_A": [["Ni", 2.3]], "Ni_at_the_top": {"height_A": 0.31, "neighbours_A": {"Si": [2.15, 2.17, 2.25, 2.55], "Al": [2.46], "Ni": [2.59]}, "next_atom_beyond_those_A": 2.75, "Voronoi_volume_A3": 12.8, "Bader_charge_e": -0.92}, "top_over_its_two_ends_eV": {"r²SCAN": [1.65, 0.43]}, "top_over_the_lowest_form_eV": {"r²SCAN": 2.17}}, {"hop": 5, "between_forms": ["B", "C"], "atoms_that_move_A": [["Ni", 2.69]], "Ni_at_the_top": {"height_A": 0.34, "neighbours_A": {"Si": [2.19, 2.27, 2.28, 2.32, 2.35]}, "next_atom_beyond_those_A": 3.01, "Voronoi_volume_A3": 14.1, "Bader_charge_e": -0.6}, "top_over_its_two_ends_eV": {"r²SCAN": [2.09, 2.02]}, "top_over_the_lowest_form_eV": {"r²SCAN": 2.18}}], "lowest_route_along_[100]": {"highest_hop": 4, "migration_barrier_eV": {"r²SCAN": 2.17, "PBEsol": 2.14, "RPBE": 1.96}}, "lowest_route_along_[01-1]": {"hops_in_a_repeat": 24, "repeat_A": {"[100]": 5.11, "[01-1]": 6.5}, "highest_hop": 5, "migration_barrier_eV": {"r²SCAN": 2.18, "PBEsol": 2.19, "RPBE": 1.99}}}], "result": {"in the perfect crystal": {"migration_barrier_eV": {"r²SCAN": 2.23, "PBEsol": 2.17, "RPBE": 1.96}}, "along [100]": {"migration_barrier_eV": {"r²SCAN": 2.17, "PBEsol": 2.14, "RPBE": 1.96}}, "along [01-1]": {"migration_barrier_eV": {"r²SCAN": 2.18, "PBEsol": 2.19, "RPBE": 1.99}}, "segregation_energy_eV_negative_if_bound": {"r²SCAN": -0.75, "PBEsol": -0.78, "RPBE": -0.67}, "easiest_top_over_the_lowest_state_in_the_perfect_crystal_eV": {"r²SCAN": 1.42, "PBEsol": 1.36, "RPBE": 1.29}, "easiest_direction_less_the_perfect_crystal_eV": {"r²SCAN": -0.06, "PBEsol": -0.03, "RPBE": 0.0}, "agreement": "In r²SCAN the migration barrier is lower along the boundary. In PBEsol and RPBE the difference is within 0.05 eV of zero. They span 0.06 eV, or 100% of the largest.", "with_the_segregation_energy_counted": {"about": "That difference plus the segregation energy is the change in the activation energy of the flux that this defect carries, while it's dilute and in equilibrium with the perfect crystal. A strongly bound one soon fills its sites, and then gains less. Another defect may carry more.", "easiest_direction_less_the_perfect_crystal_eV": {"r²SCAN": -0.82, "PBEsol": -0.81, "RPBE": -0.67}, "agreement": "The methods agree on the sign. In r²SCAN, PBEsol and RPBE that flux has a lower activation energy along the boundary. They span 0.15 eV, or 18% of the largest."}, "second_code": "On the same structures and the relaxations' k-points, r²SCAN gives the easiest route a migration barrier of 2.16 eV in our DFT code and 2.17 eV in VASP, 1% apart.", "log10_rates": {"about": "The common logarithm of (kT/h) exp(−E/kT), per second, with that migration barrier as E. The prefactor is assumed, and entropies and correlation are left out, so it may be off by a few powers of ten. It's for a defect that is already there.", "at_100_C": {"easiest direction": {"r²SCAN": -16.4, "PBEsol": -16.0, "RPBE": -13.6, "spread": 2.8}, "perfect crystal": {"r²SCAN": -17.2, "PBEsol": -16.4, "RPBE": -13.6, "spread": 3.6}}, "at_400_C": {"easiest direction": {"r²SCAN": -3.1, "PBEsol": -2.9, "RPBE": -1.5, "spread": 1.6}, "perfect crystal": {"r²SCAN": -3.5, "PBEsol": -3.1, "RPBE": -1.5, "spread": 2.0}}}}, "structures": {"of": "Al in place of Ni, with one Ni vacancy, at the boundary, relaxed in r²SCAN", "cell_A": [[5.111, 6.4961, 0.0], [-5.111, 6.4961, 0.0], [0.0, 0.0, 28.746]], "boundary_at_z_A": 14.37, "symbols": "Si Si Si Si Si Si Si Si Si Si Si Si Si Si Si Si Ni Ni Ni Ni Ni Ni Ni Ni Si Si Si Si Si Si Si Si Si Si Si Si Si Si Si Si Si Si Si Si Si Si Si Si Si Si Si Si Si Si Si Si Si Si Si Si Si Si Si Si Si Si Si Si Si Si Si Si Si Si Si Si Si Si Si Si Si Si Si Si Si Si Si Si Ni Ni Ni Ni Ni Ni Ni Ni Ni Ni Ni Ni Ni Ni Ni Ni Ni Ni Ni Ni Ni Ni Ni Ni Ni Ni Ni Ni Ni Ni Ni Ni Ni Ni Ni Ni Ni Ni Ni Ni Ni Ni Ni Ni Ni Ni Ni Ni Ni Ni Ni Ni Ni Ni Ni Ni Ni Ni Ni Ni Ni Ni Ni Ni Ni Ni Ni Ni Ni Ni Al", "lowest_form_A": [[4.71, 0.76, 0.95], [0.4, 4.01, 0.95], [2.26, 5.54, 1.96], [2.85, 2.29, 1.96], [4.82, 2.29, 26.79], [0.29, 5.54, 26.79], [2.96, 0.76, 27.8], [2.15, 4.01, 27.8], [4.71, 7.26, 0.95], [0.4, 10.51, 0.95], [2.26, 12.04, 1.96], [2.85, 8.79, 1.96], [4.82, 8.79, 26.79], [0.29, 12.04, 26.79], [2.96, 7.26, 27.8], [2.15, 10.51, 27.8], [1.28, 5.98, 0.0], [3.83, 2.73, 0.0], [3.83, 5.33, 0.0], [1.28, 2.09, 0.0], [1.28, 12.48, 0.0], [3.83, 9.23, 0.0], [3.83, 11.83, 0.0], [1.28, 8.58, 0.0], [0.34, 5.59, 3.85], [4.76, 2.34, 3.84], [2.92, 3.99, 4.79], [2.19, 0.74, 4.79], [4.75, 4.05, 6.7], [0.37, 0.8, 6.71], [2.92, 5.68, 7.67], [2.2, 2.44, 7.67], [4.78, 5.74, 9.61], [0.37, 2.51, 9.59], [2.2, 4.14, 10.53], [2.89, 0.9, 10.55], [0.3, 4.21, 12.4], [4.83, 0.95, 12.42], [2.15, 5.77, 13.43], [3.07, 2.56, 13.34], [0.4, 5.77, 15.32], [4.78, 2.55, 15.32], [2.97, 0.97, 16.44], [2.25, 4.21, 16.34], [4.78, 0.9, 18.23], [0.35, 4.14, 18.22], [2.18, 2.51, 19.16], [2.93, 5.75, 19.16], [0.36, 2.44, 21.08], [4.75, 5.69, 21.07], [2.19, 0.81, 22.04], [2.92, 4.05, 22.04], [0.37, 0.74, 23.96], [4.74, 3.99, 23.96], [2.9, 2.34, 24.9], [2.21, 5.59, 24.9], [0.35, 12.09, 3.84], [4.76, 8.84, 3.84], [2.92, 10.48, 4.79], [2.19, 7.24, 4.79], [4.75, 10.55, 6.71], [0.36, 7.3, 6.7], [2.92, 12.19, 7.67], [2.2, 8.93, 7.67], [4.74, 12.24, 9.59], [0.39, 9.0, 9.58], [2.18, 10.68, 10.53], [2.88, 7.4, 10.52], [0.29, 10.68, 12.6], [4.69, 7.47, 12.3], [2.16, 11.96, 13.48], [2.89, 9.04, 13.43], [0.4, 11.96, 15.27], [4.6, 9.05, 15.4], [2.83, 7.44, 16.32], [2.26, 10.68, 16.14], [4.77, 7.4, 18.2], [0.38, 10.68, 18.22], [2.16, 9.0, 19.17], [2.89, 12.24, 19.14], [0.36, 8.93, 21.08], [4.74, 12.18, 21.07], [2.19, 7.3, 22.04], [2.92, 10.55, 22.04], [0.37, 7.24, 23.95], [4.74, 10.49, 23.95], [2.9, 8.84, 24.9], [2.21, 12.09, 24.9], [1.22, 0.96, 2.69], [3.89, 4.21, 2.69], [3.8, 0.42, 3.07], [1.32, 3.66, 3.07], [3.87, 5.94, 5.59], [1.24, 2.69, 5.59], [3.79, 2.11, 5.93], [1.32, 5.35, 5.93], [1.24, 4.38, 8.44], [3.87, 1.14, 8.46], [1.32, 0.56, 8.79], [3.81, 3.8, 8.79], [1.24, 6.07, 11.31], [3.91, 2.84, 11.27], [3.78, 5.49, 11.68], [1.33, 2.28, 11.72], [3.76, 0.56, 14.36], [1.28, 3.71, 14.38], [3.77, 4.41, 14.39], [3.9, 5.52, 17.05], [1.22, 2.28, 17.02], [1.32, 6.07, 17.44], [3.82, 2.85, 17.46], [1.24, 0.56, 19.96], [3.87, 3.8, 19.95], [1.32, 4.38, 20.3], [3.79, 1.13, 20.3], [3.87, 2.11, 22.82], [1.24, 5.35, 22.82], [3.8, 5.94, 23.15], [1.31, 2.69, 23.16], [3.87, 0.42, 25.68], [1.24, 3.66, 25.68], [1.34, 0.96, 26.06], [3.77, 4.21, 26.06], [1.22, 7.46, 2.69], [3.89, 10.71, 2.69], [3.8, 6.91, 3.07], [1.32, 10.16, 3.07], [3.87, 12.44, 5.59], [1.24, 9.19, 5.59], [3.8, 8.6, 5.93], [1.32, 11.85, 5.92], [1.24, 10.88, 8.43], [3.88, 7.63, 8.45], [1.31, 7.04, 8.78], [3.79, 10.3, 8.79], [1.24, 12.6, 11.38], [3.85, 9.35, 11.29], [3.76, 12.02, 11.7], [1.33, 8.8, 11.71], [3.9, 7.06, 14.38], [1.28, 7.67, 14.37], [3.9, 10.9, 14.36], [3.88, 11.98, 17.07], [1.23, 8.8, 17.04], [1.31, 12.6, 17.37], [3.76, 9.34, 17.48], [1.24, 7.04, 19.96], [3.86, 10.3, 19.95], [1.31, 10.88, 20.32], [3.79, 7.64, 20.28], [3.87, 8.6, 22.82], [1.24, 11.85, 22.82], [3.8, 12.44, 23.15], [1.31, 9.19, 23.16], [3.87, 6.91, 25.68], [1.24, 10.16, 25.68], [1.34, 7.46, 26.06], [3.77, 10.71, 26.06], [1.28, 1.16, 14.37]], "top_of_the_easiest_route_A": [[4.71, 0.76, 0.95], [0.4, 4.01, 0.95], [2.26, 5.54, 1.96], [2.85, 2.29, 1.96], [4.82, 2.29, 26.79], [0.29, 5.54, 26.79], [2.96, 0.76, 27.8], [2.15, 4.01, 27.8], [4.71, 7.26, 0.95], [0.4, 10.51, 0.95], [2.26, 12.04, 1.96], [2.85, 8.79, 1.96], [4.82, 8.79, 26.79], [0.29, 12.04, 26.79], [2.96, 7.26, 27.8], [2.15, 10.51, 27.8], [1.28, 5.98, 0.0], [3.83, 2.73, 0.0], [3.83, 5.33, 0.0], [1.28, 2.09, 0.0], [1.28, 12.48, 0.0], [3.83, 9.23, 0.0], [3.83, 11.83, 0.0], [1.28, 8.58, 0.0], [0.34, 5.59, 3.82], [4.76, 2.34, 3.83], [2.92, 3.97, 4.78], [2.18, 0.73, 4.77], [4.74, 4.04, 6.68], [0.37, 0.79, 6.66], [2.88, 5.66, 7.63], [2.18, 2.41, 7.65], [4.75, 5.73, 9.46], [0.28, 2.43, 9.57], [2.15, 4.03, 10.49], [2.92, 0.84, 10.51], [0.38, 4.17, 12.43], [4.84, 0.89, 12.38], [2.3, 5.8, 13.33], [2.84, 2.28, 13.36], [0.42, 5.72, 15.3], [4.82, 2.38, 15.41], [2.9, 0.91, 16.39], [2.15, 4.14, 16.54], [4.78, 0.86, 18.23], [0.35, 4.16, 18.35], [2.23, 2.52, 19.29], [2.93, 5.74, 19.16], [0.36, 2.44, 21.12], [4.76, 5.7, 21.1], [2.2, 0.8, 22.05], [2.94, 4.05, 22.08], [0.38, 0.74, 23.97], [4.75, 3.99, 23.98], [2.9, 2.34, 24.92], [2.22, 5.59, 24.92], [0.34, 12.08, 3.82], [4.77, 8.84, 3.82], [2.92, 10.47, 4.77], [2.17, 7.22, 4.77], [4.73, 10.53, 6.66], [0.36, 7.28, 6.68], [2.92, 12.16, 7.63], [2.19, 8.91, 7.62], [4.73, 12.2, 9.55], [0.33, 8.98, 9.49], [2.25, 10.56, 10.51], [2.96, 7.34, 10.46], [0.34, 10.61, 12.28], [4.78, 7.19, 12.36], [2.12, 12.41, 13.38], [2.46, 9.27, 13.4], [-1.31, 10.95, 14.73], [4.87, 9.71, 15.8], [3.05, 7.59, 15.98], [2.14, 10.72, 16.36], [4.69, 7.32, 18.23], [0.35, 10.66, 18.22], [2.15, 8.99, 19.24], [2.93, 12.24, 19.18], [0.37, 8.93, 21.11], [4.75, 12.18, 21.13], [2.19, 7.3, 22.07], [2.91, 10.55, 22.09], [0.38, 7.23, 23.98], [4.75, 10.48, 23.97], [2.9, 8.84, 24.92], [2.2, 12.09, 24.92], [1.22, 0.96, 2.67], [3.89, 4.21, 2.68], [3.79, 0.41, 3.06], [1.32, 3.66, 3.06], [3.86, 5.92, 5.56], [1.24, 2.68, 5.57], [3.79, 2.09, 5.9], [1.31, 5.33, 5.89], [1.21, 4.34, 8.41], [3.86, 1.1, 8.41], [1.33, 0.53, 8.74], [3.77, 3.77, 8.75], [1.25, 6.01, 11.23], [3.86, 2.77, 11.31], [3.76, 5.4, 11.47], [1.28, 2.17, 11.61], [3.86, 0.54, 14.37], [1.47, 3.82, 14.38], [3.85, 5.56, 16.98], [1.23, 2.18, 17.29], [1.33, 6.06, 17.45], [3.82, 2.8, 17.47], [1.25, 0.57, 19.97], [3.91, 3.81, 20.0], [1.34, 4.4, 20.39], [3.82, 1.12, 20.33], [3.88, 2.1, 22.85], [1.25, 5.35, 22.85], [3.8, 5.94, 23.17], [1.32, 2.69, 23.18], [3.87, 0.42, 25.69], [1.24, 3.66, 25.68], [1.34, 0.96, 26.07], [3.77, 4.21, 26.07], [1.22, 7.46, 2.67], [3.89, 10.71, 2.67], [3.79, 6.91, 3.07], [1.31, 10.15, 3.06], [3.87, 12.42, 5.56], [1.23, 9.17, 5.56], [3.79, 8.58, 5.88], [1.31, 11.83, 5.9], [1.25, 10.86, 8.41], [3.87, 7.6, 8.35], [1.3, 7.03, 8.77], [3.78, 10.27, 8.74], [1.25, 12.52, 11.24], [3.86, 9.23, 11.48], [3.79, 11.94, 11.66], [1.34, 8.63, 11.48], [4.47, 8.49, 14.07], [1.0, 10.7, 14.42], [1.31, 7.59, 14.41], [3.78, 10.98, 14.2], [3.93, 11.91, 17.07], [1.3, 8.7, 17.11], [1.33, 12.59, 17.49], [3.75, 9.31, 17.62], [1.25, 7.04, 19.98], [3.86, 10.3, 20.03], [1.32, 10.89, 20.32], [3.79, 7.63, 20.34], [3.87, 8.6, 22.85], [1.24, 11.86, 22.84], [3.8, 12.44, 23.2], [1.32, 9.18, 23.19], [3.88, 6.91, 25.68], [1.24, 10.16, 25.69], [1.34, 7.46, 26.08], [3.77, 10.71, 26.07], [0.33, 0.07, 15.26]]}, "notes_on_the_results": {"doubts": ["For Al in place of Ni, with one Ni vacancy, at the boundary: its route along [100] passes a form with an atom on another element's site, and such routes weren't sought systematically.", "For Al in place of Ni, with one Ni vacancy, at the boundary: its route along [01-1] passes a form with an atom on another element's site, and such routes weren't sought systematically.", "For Al in place of Ni, with one Ni vacancy, in the perfect crystal: its route in any direction passes a form with an atom on another element's site, and such routes weren't sought systematically."]}, "run_times": ["search for forms and paths on the learned potential PET-MAD (159 atoms): 5,329 s on 16 vCPUs (Intel Xeon).", "r²SCAN relaxations of forms, paths and saddles in our DFT code, 10 runs (159 atoms): 21 to 104 s each on one H100.", "force constants on the learned potential PET-MAD, from which DFT's optimiser starts, 8 runs (159 atoms): 71 to 182 s each on 8 vCPUs (AMD EPYC, Intel Xeon).", "search for forms and paths on the learned potential PET-MAD, 11 runs (95 to 159 atoms): 2 to 1,708 s each on 8 vCPUs (AMD EPYC, Intel Xeon).", "r²SCAN single point, with a search for lower electronic states, in our DFT code, 14 runs (159 atoms): 43 to 50 s each on one H100.", "PBEsol stresses of the perfect crystal, for its lattice, in our DFT code (8 atoms): 54 s on 16 vCPUs (AMD EPYC).", "PBEsol single point, with a search for lower electronic states, in our DFT code, 6 runs (159 atoms): 21 s each on one H100.", "RPBE stresses of the perfect crystal, for its lattice, in our DFT code (8 atoms): 49 s on 16 vCPUs (AMD EPYC).", "RPBE single point, with a search for lower electronic states, in our DFT code, 7 runs (159 to 160 atoms): 20 to 27 s each on one H100.", "r²SCAN single point, with a search for lower electronic states, in our DFT code (160 atoms): 42 s on one H200.", "PBEsol single point, with a search for lower electronic states, in our DFT code (160 atoms): 29 s on one H200.", "r²SCAN relaxations of forms, paths and saddles in our DFT code, 13 runs (95 atoms): 121 to 1,124 s each on 8 vCPUs (AMD EPYC, AMD EPYC 9755, AMD EPYC 9845, Intel Xeon).", "r²SCAN single point, with a search for lower electronic states, in our DFT code, 7 runs (95 to 96 atoms): 413 to 872 s each on 8 vCPUs (AMD EPYC, AMD EPYC 9755).", "PBEsol single point, with a search for lower electronic states, in our DFT code, 3 runs (95 to 96 atoms): 172 to 245 s each on 8 vCPUs (AMD EPYC, AMD EPYC 9755, Intel Xeon).", "RPBE single point, with a search for lower electronic states, in our DFT code, 3 runs (95 to 96 atoms): 156 to 389 s each on 8 vCPUs (AMD EPYC, AMD EPYC 9755)."]}